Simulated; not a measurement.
{"formula": "BaYSi2", "space_group": "Cmcm", "property": "orbital make-up of the electronic states", "method": {"name": "r²SCAN, with Löwdin's projections of the states", "program": "our DFT code", "known_error": "In our tests on 61 crystals, our DFT code and VASP agreed within 0.05 eV on a centre and 1 point on a share nine times in ten, but another choice of orbitals often changes a share by 10 to 60% of itself, and typically moves a centre by 0.1 eV, or by 0.3 for an early metal's d and 0.7 for a metal's p."}, "notes": ["Our DFT code projects the states on free atoms' orbitals, made orthogonal by Löwdin's method, and our own script averages over energy, so counts and shares are approximate.", "A shell's centre is the mean energy of the middle 80% of its filled states, over all its element's atoms, and its marks are the means around their 10% and 90% points. Its count includes its share of the bonds, so a formally empty shell has one too.", "Energies are from the Fermi level, and states are counted down to −17 eV. A shell may have gaps between its marks, so its centre is a mean and needn't be a level. Weight in a distant band can pull a mark far out, and the centre too.", "Densities of states are of both spins, and are converged to about 5%, except beside narrow peaks and in dips. Those at the Fermi level are averaged over about 0.1 eV, so beside a steep edge they take in its tail.", "The rest of the states lies in shells that aren't named, such as most elements' outer s, or in no orbital, as between the atoms. Most metals' empty p shells aren't projected on, so their neighbours' counts and shares take in part of that weight.", "The empty d shell of Ba is projected on for the shares, and not for the counts.", "The d shells of Ba and Y are wide enough to take in part of the neighbours' states, so their weight in the filled states and at the Fermi level can be too high.", "These states are calculated without spin–orbit coupling, which would split Ba 5p."], "caution": "The crystal's structure or ground state is in some doubt; see the notes after the results.", "structure": {"cell": {"a": 4.429, "b": 15.108, "c": 6.483}, "sites": [["Ba", "4c", 0, 0.2228, 0.25], ["Y", "4c", 0, 0.9574, 0.25], ["Si", "8f", 0, 0.4249, 0.5632]], "relaxed_in": "r²SCAN", "starting_structure": "a guess, made by putting other elements into another crystal's structure, and relaxing or resizing it with learned potentials"}, "values": {"filled_shells": {"Ba 5p": {"electrons_per_atom": 6.0, "centre_eV": -14.05, "lower_mark_eV": -14.4, "upper_mark_eV": -13.6}, "Y 4d": {"electrons_per_atom": 2.2, "centre_eV": -2.28, "lower_mark_eV": -7.6, "upper_mark_eV": -0.5}, "Si 3p": {"electrons_per_atom": 3.2, "centre_eV": -3.03, "lower_mark_eV": -7.2, "upper_mark_eV": -1.4}}, "states_at_the_fermi_level_per_eV_per_atom": 0.14, "mean_states_per_eV_per_atom_in_ranges_from_the_fermi_level": {"−1.5 to 0 eV": 0.39, "−0.3 to 0 eV": 0.16, "0 to 0.3 eV": 0.51, "0 to 1.5 eV": 0.62}, "shares_at_the_fermi_level_percent": {"Ba 5d": 35, "Y 4d": 34, "Si 3p": 19, "the rest": 13}, "states_at_the_fermi_level_per_eV_per_atom_of_its_element": {"Ba 5d": 0.19, "Y 4d": 0.19, "Si 3p": 0.052}}, "ground_state": {"method": "r²SCAN", "program": "our DFT code", "energy_above_hull_meV_per_atom": 42, "magnetic_order": "antiferromagnetic"}, "notes_on_the_results": {"notes": ["Within 1.5 eV of the Fermi level the density of states, per eV and atom and averaged over about 0.1 eV, is highest (1.00) at +0.50 eV. It stays above half of that from +0.12 to +0.93 eV. Within 1.5 eV of the Fermi level it is lowest (0.11) at −0.05 eV.", "The remaining notes are on the crystal's structure and ground state.", "Only some starts reach its moments, and DFT often gives such a metal moments that the real one lacks, so this one's may not be real."]}, "run_times": {"this_property": ["Our DFT code, r²SCAN single point with density of states, 4 runs (16 atoms, 5×5×5 k-mesh, 900-point k-mesh for the density of states, spin-polarised): 6.1 to 7.7 min each on 16 vCPUs (AMD EPYC), summing to 28 min.", "Of these, the runs added for the analysis of the shells (methods run: r²SCAN) used 3.5 vCPU-hours.", "Of these, the runs added for the analysis of the Fermi level (methods run: r²SCAN) used 3.9 vCPU-hours.", "A calculation may also rest on runs that weren't added for it."]}}